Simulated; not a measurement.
{"series": "The cleavage of fcc Cu on (1 1 1), with guests on Cu sites, 1 in 3 cells", "what_changes": "the guest", "about": "These values are gathered from the members' own records, and the series may have further members that aren't given here. A pair of members is compared in the methods that have both. The methods disagree on it if two put it in opposite orders, each by more than any stated margin, and it's otherwise too close to tell if one is within that margin. Signs are counted likewise. A percentage is null where the mean size is within the margin. Agreement between methods doesn't show that they're right.", "quantities": [{"quantity": "the change in the relaxed work of separation, in eV for each guest", "methods_and_checks": ["The work of separation is the energy to part the crystal at a cut, per unit area, and so is the sum of the two new faces' energies. The rigid one moves the two sides apart with no atom relaxed, and the traction is its slope with the opening. The relaxed work's change for each guest is the guest's energy on the new face less that in the crystal, which is the segregation energy in Rice and Wang's theory of embrittlement. A negative one weakens the crystal. The number of guests is fixed, as in a fast fracture, and every cell is neutral. r²SCAN relaxed a member in VASP 6.6.1 (a patched build), and any other functional is a single point on its structures, strained to its own lattice but for HSE06 and r²SCAN+rVV10. On the cases calculated so far, the main method missed its check against published measurements, most of them taken from abstracts or at second hand: against solutes' measured enthalpies of segregation to elements' surfaces, the sign was right in 63 of 69. The size was off by 85% (0.33 eV) at the median of 30, and typically 1.7 times the measured one, and the order was right in 87% of the pairs whose measurements differ by over 30%."], "members": [{"member": "Al", "r2SCAN": -0.26, "PBEsol": -0.26, "RPBE": -0.1, "r2SCAN+rVV10": -0.3}, {"member": "S", "r2SCAN": -1.64, "PBEsol": -1.34, "RPBE": -1.34, "r2SCAN+rVV10": -1.62}, {"member": "Mn", "r2SCAN": -0.12, "PBEsol": 0.11, "RPBE": 0.09, "r2SCAN+rVV10": -0.13}, {"member": "Ru", "note": "From either of two starts, a single point for PBEsol's value kept under half the moments of the state that it repeats, so it may be another magnetic state's. From either of two starts, a single point for RPBE's value kept under half the moments of the state that it repeats, so it may be another magnetic state's.", "r2SCAN": 0.14, "PBEsol": 0.24, "RPBE": 0.25, "r2SCAN+rVV10": 0.17}, {"member": "Ag", "r2SCAN": -0.56, "PBEsol": -0.5, "RPBE": -0.47, "r2SCAN+rVV10": -0.54}, {"member": "In", "r2SCAN": -1.28, "PBEsol": -1.22, "RPBE": -1.02, "r2SCAN+rVV10": -1.29}, {"member": "Sn", "r2SCAN": -1.51, "PBEsol": -1.42, "RPBE": -1.18, "r2SCAN+rVV10": -1.51}, {"member": "Bi", "note": "The guests by themselves part the crystal by 1.5 Å, so the work is only what is left of it. A work under about 0.02 J/m², or a traction under about 0.5 GPa, is within its error of zero.", "r2SCAN": -2.22, "PBEsol": -2.24, "RPBE": -1.79, "r2SCAN+rVV10": -2.37}], "agreement": {"margin": 0.03, "all methods": {"on_each_member's_sign": {"agree": 7, "disagree": 1}, "on_each_pair's_order": {"agree": 27, "disagree": 1}}, "PBEsol against r2SCAN": {"on_each_member's_sign": {"agree": 7, "disagree": 1}, "on_each_pair's_order": {"agree": 27, "disagree": 1}, "mean_difference": 0.102, "mean_absolute_difference_as_percent_of_the_mean_size": 11.1, "mean_absolute_difference_in_changes_between_members_as_percent_of_their_mean_size": 12.4}, "RPBE against r2SCAN": {"on_each_member's_sign": {"agree": 7, "disagree": 1}, "on_each_pair's_order": {"agree": 28, "disagree": 0}, "mean_difference": 0.236, "mean_absolute_difference_as_percent_of_the_mean_size": 24.5, "mean_absolute_difference_in_changes_between_members_as_percent_of_their_mean_size": 13.8}, "r2SCAN+rVV10 against r2SCAN": {"on_each_member's_sign": {"agree": 8, "disagree": 0}, "on_each_pair's_order": {"agree": 28, "disagree": 0}, "mean_difference": -0.0175, "mean_absolute_difference_as_percent_of_the_mean_size": 3.6, "mean_absolute_difference_in_changes_between_members_as_percent_of_their_mean_size": 5.8}}}, {"quantity": "the change in the peak of the rigid traction, in per cent", "methods_and_checks": ["The work of separation is the energy to part the crystal at a cut, per unit area, and so is the sum of the two new faces' energies. The rigid one moves the two sides apart with no atom relaxed, and the traction is its slope with the opening. The relaxed work's change for each guest is the guest's energy on the new face less that in the crystal, which is the segregation energy in Rice and Wang's theory of embrittlement. A negative one weakens the crystal. The number of guests is fixed, as in a fast fracture, and every cell is neutral. r²SCAN relaxed a member in VASP 6.6.1 (a patched build), and any other functional is a single point on its structures, strained to its own lattice but for HSE06 and r²SCAN+rVV10. On the cases calculated so far, the main method missed its check against published measurements, most of them taken from abstracts or at second hand: against solutes' measured enthalpies of segregation to elements' surfaces, the sign was right in 63 of 69. The size was off by 85% (0.33 eV) at the median of 30, and typically 1.7 times the measured one, and the order was right in 87% of the pairs whose measurements differ by over 30%."], "members": [{"member": "Al", "r2SCAN": -3.3, "PBEsol": -6.4, "RPBE": -1.9, "r2SCAN+rVV10": -4.5}, {"member": "S", "r2SCAN": -46.4, "PBEsol": -37.5, "RPBE": -42.9, "r2SCAN+rVV10": -43.3}, {"member": "Mn", "r2SCAN": -0.4, "PBEsol": 2.6, "RPBE": 2.3, "r2SCAN+rVV10": -1.0}, {"member": "Ru", "note": "From either of two starts, a single point for PBEsol's value kept under half the moments of the state that it repeats, so it may be another magnetic state's. From either of two starts, a single point for RPBE's value kept under half the moments of the state that it repeats, so it may be another magnetic state's.", "r2SCAN": 9.9, "PBEsol": 11.9, "RPBE": 16.2, "r2SCAN+rVV10": 9.2}, {"member": "Ag", "r2SCAN": -14.2, "PBEsol": -11.2, "RPBE": -13.3, "r2SCAN+rVV10": -13.0}, {"member": "In", "r2SCAN": -26.8, "PBEsol": -24.5, "RPBE": -26.4, "r2SCAN+rVV10": -25.2}, {"member": "Sn", "r2SCAN": -36.4, "PBEsol": -32.2, "RPBE": -34.8, "r2SCAN+rVV10": -34.0}, {"member": "Bi", "note": "The guests by themselves part the crystal by 1.5 Å, so the work is only what is left of it. A work under about 0.02 J/m², or a traction under about 0.5 GPa, is within its error of zero.", "r2SCAN": -71.1, "PBEsol": -68.3, "RPBE": -72.4, "r2SCAN+rVV10": -68.0}], "agreement": {"margin": 1.0, "all methods": {"on_each_member's_sign": {"agree": 7, "disagree": 0, "too_close_to_tell": 1}, "on_each_pair's_order": {"agree": 28, "disagree": 0}}, "PBEsol against r2SCAN": {"on_each_member's_sign": {"agree": 7, "disagree": 0, "too_close_to_tell": 1}, "on_each_pair's_order": {"agree": 28, "disagree": 0}, "mean_difference": 2.89, "mean_absolute_difference_as_percent_of_the_mean_size": 14.1, "mean_absolute_difference_in_changes_between_members_as_percent_of_their_mean_size": 10.7}, "RPBE against r2SCAN": {"on_each_member's_sign": {"agree": 7, "disagree": 0, "too_close_to_tell": 1}, "on_each_pair's_order": {"agree": 28, "disagree": 0}, "mean_difference": 1.94, "mean_absolute_difference_as_percent_of_the_mean_size": 8.7, "mean_absolute_difference_in_changes_between_members_as_percent_of_their_mean_size": 8.2}, "r2SCAN+rVV10 against r2SCAN": {"on_each_member's_sign": {"agree": 7, "disagree": 0, "too_close_to_tell": 1}, "on_each_pair's_order": {"agree": 28, "disagree": 0}, "mean_difference": 1.11, "mean_absolute_difference_as_percent_of_the_mean_size": 6.7, "mean_absolute_difference_in_changes_between_members_as_percent_of_their_mean_size": 6.4}}}]}